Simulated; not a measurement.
{"property": "nucleation of a metal on a surface: a small cluster", "metal": "Re", "atoms": 2, "substrate": "Mo(110), with half a layer of O in threefold hollows (2×1)", "series": ["Re clusters on Mo(110), with half a layer of O in threefold hollows (2×1), by the number of atoms", "Clusters of 2 atoms on Mo(110), with half a layer of O in threefold hollows (2×1), by the metal", "Clusters of 2 Re atoms, by the substrate"], "slab": "The slab was cut from the bulk crystal, with 4 atomic layers. The lowest 2 are held at the bulk's places. Its cell has 72 atoms. The pattern of O is borrowed from W(110).", "method": "Plane-wave PAW DFT, with a dipole correction, a 3×3 k-mesh and 0.15 eV of Gaussian smearing, from which the energies are extrapolated to none. r²SCAN+rVV10 (cutoff 570 eV) chose the structures. RPBE (510 eV) and PBEsol (510 eV) relaxed those again wherever they give a value, with no wider search. All are on r²SCAN+rVV10's lattice. In the DFT code each final energy had a search for lower electronic states with collinear spins, which doesn't try every magnetic order. There is no spin–orbit, zero-point or thermal term, and no vibrations were calculated. The free atom is in each method's lowest state, which needn't be the real atom's.", "search": "The learned potentials PET-MAD-S v1.6.0 and PET-OMat-S v1.0.0 (with D3) and a third one relaxed 486 random, grown and altered starts, some of them as deep as the lone adatom, and any that split or came within 4.3 Å of its periodic image was dropped. r²SCAN+rVV10 at 450 eV on a 2×2 k-mesh shifted off Γ began to relax 14 of their low structures, and went on with 2, of which 2 had the full settings. A potential also chose some of the relaxations' steps, but every structure here ends on DFT's own forces (at most 0.06 eV/Å, or 0.08 in the other relaxed methods). The lone adatom was relaxed from a structure that another search had found. In RPBE the lone adatom is a lower one, at another site or spin than the one that is printed, from a separate search for its diffusion in the same cell. The clusters had no such search, so that is left out of the agreement on the binding's sign.", "definitions": "On the learned potentials most of this metal's clusters break bonds of this surface, so flat and heaped ones aren't compared. The energies are of the lowest structure that was met by relaxing clusters onto the surface, and include any reaction, so the binding against free atoms is only a lower bound. A positive binding is a gain.", "known_errors": "This method missed our own marks against measurements. In r²SCAN+rVV10, dimers' binding on metals had a median error of 47% (0.09 eV; always guessing the measured median gives 34%), too strong in 6 of 14, with the right sign in 10 of 11 changes over 0.1 eV. Lone atoms' binding, nearly all on metals, had a median error of 26% (0.53 eV; always guessing the measured median gives 15%), too strong in 21 of 26, with the right sign in 48 of 62 changes over 0.1 eV. Whether the flat cluster of six is the lower gave the observed wetting in 50 of 59 pairs, and wrongly said 'wets' in 9 and 'does not wet' in 0, while guessing that metals alone are wetted gets 50. No nitride, silica or passivated face was among these. A search of twice the effort from another seed, on 5 random pairs of this sort, ended over 0.1 eV lower for 3 of 10 structures and as much higher for 1 (by at most 0.6 eV, or 4% of that one's binding against free atoms).", "doubts": ["Some of these results are doubtful; see the notes after them."], "energies_eV": {"binding per atom, against lone adatoms": {"r²SCAN+rVV10": 0.61, "RPBE": 0.61, "PBEsol": 0.59}, "energy per atom over the bulk metal": {"r²SCAN+rVV10": 2.02, "RPBE": 1.68, "PBEsol": 1.99}, "binding per atom, against free atoms": {"r²SCAN+rVV10": 5.94, "RPBE": 5.36, "PBEsol": 6.8}}, "agreement_on_the_sign": {"binding per atom, against lone adatoms": "all 2 methods agree"}, "structures_in_r²SCAN+rVV10": {"surface_cell_ang": [[10.89, 0.0], [-3.63, 10.27]], "lowest": {"shape": "a line", "distances_between_neighbours_ang": [2.73], "each_atom's_nearest_in_the_slab_ang": ["O 1.79, O 1.86", "O 1.91, O 2.01"], "heights_over_the_clean_slab's_highest_atom_but_H_ang": [0.93, 0.7], "slab_bonds_parted": {"Mo–O": 5}, "largest_move_of_a_slab_atom_but_H_ang": 2.19, "bader_charge_e": 1.17, "atoms'_Hirshfeld_moments_muB": [0.0, 0.0], "moment_of_the_cell_muB": 0.0, "work_function_eV": 4.87, "binding_within_the_cluster_lifted_off_and_frozen_eV": 1.37, "binding_of_that_frozen_cluster_to_the_slab_eV": 10.5, "distance_to_its_periodic_image_ang": 8.2, "atoms_from_its_middle_ang": ["Re 0.41 -1.30 0.12", "Re -0.41 1.30 -0.12"], "nearest_slab_atoms_ang": ["O -0.35 -2.92 0.06", "O 0.21 0.14 1.28", "O -0.80 3.19 -0.65", "Mo 0.60 2.44 -2.05", "Mo -1.36 -0.15 -1.92", "Mo 1.39 -0.17 -1.93", "Mo -0.54 -2.75 -1.97", "Mo -2.30 2.43 -1.96", "Mo 2.34 -2.71 -1.84"]}}, "lone_adatom": {"binding_against_the_free_atom_eV": {"r²SCAN+rVV10": 5.33, "RPBE": 4.75, "PBEsol": 6.21}, "in_r²SCAN+rVV10": {"each_atom's_nearest_in_the_slab_ang": ["Mo 2.32, Mo 2.32"], "heights_over_the_clean_slab's_highest_atom_but_H_ang": [0.63], "slab_bonds_parted": {"Mo–O": 4}, "largest_move_of_a_slab_atom_but_H_ang": 1.2, "bader_charge_e": -0.34, "atoms'_Hirshfeld_moments_muB": [0.0], "moment_of_the_cell_muB": 0.0, "work_function_eV": 4.72}}, "free_atom's_unpaired_electrons": {"r²SCAN+rVV10": 5.0, "RPBE": 5.0, "PBEsol": 5.0}, "bulk_metal_cohesive_energy_eV": {"r²SCAN+rVV10": 7.96, "RPBE": 7.05, "PBEsol": 8.79}, "clean_slab_in_r²SCAN+rVV10": {"work_function_eV": 5.16}, "notes_on_the_results": {"doubts": ["Under the lone adatom, a slab atom over 4.5 Å away moved by 1.2 Å, so its energy may include a change of the surface itself.", "On the learned potentials, bonds of the slab parted under 100% of the clusters of four that were let down on it. Such structures are many, so a lower one may well have been missed, for the lone adatom too."]}, "run_times": ["relaxations with a learned potential, and not DFT, 3 runs (73 to 74 atoms): 10 to 16 s each on one shared H100.", "search for a cluster's structures on the learned potential PET-MAD-S v1.6.0, 2 runs (73 to 74 atoms): 220 to 482 s each on 8 vCPUs (Intel Xeon).", "search for a cluster's structures on the learned potential PET-OMat-S v1.0.0, 2 runs (73 to 74 atoms): 601 to 1,051 s each on 8 vCPUs (AMD EPYC).", "r²SCAN+rVV10 points of a first look at a cluster, in the DFT code, 10 runs (73 to 74 atoms): 14 to 20 s each on one H100.", "r²SCAN+rVV10 points of a first look at a cluster (first steps chosen on PET-MAD-S v1.6.0, corrected to them), in the DFT code, 8 runs (73 to 74 atoms): 22 to 51 s each on one H100.", "r²SCAN+rVV10 points of a first look at a cluster (first steps chosen on PET-OMat-S v1.0.0, corrected to them), in the DFT code, 4 runs (73 to 74 atoms): 20 to 30 s each on one H100.", "r²SCAN+rVV10 points that relax a cluster (first steps chosen on PET-MAD-S v1.6.0, corrected to them), in the DFT code, 2 runs (73 to 74 atoms): 19 to 34 s each on one H100.", "r²SCAN+rVV10 points that relax a cluster, with the search for lower states (first steps chosen on PET-MAD-S v1.6.0, corrected to them), in the DFT code, 4 runs (73 to 74 atoms): 55 to 65 s each on one H100.", "search for a cluster's structures at the lone adatom's depth, on the learned potential PET-MAD-S v1.6.0, 2 runs (74 atoms): 61 to 124 s each on 16 vCPUs (AMD EPYC, Intel Xeon).", "search for a cluster's structures at the lone adatom's depth, on the learned potential PET-OMat-S v1.0.0, 2 runs (74 atoms): 204 to 275 s each on 16 vCPUs (AMD EPYC).", "RPBE points that relax a cluster, with the search for lower states (first steps chosen on PET-MAD-S v1.6.0, corrected to them), in the DFT code, 2 runs (73 to 74 atoms): 37 to 47 s each on one H100.", "PBEsol points that relax a cluster, with the search for lower states (first steps chosen on PET-MAD-S v1.6.0, corrected to them), in the DFT code, 2 runs (73 to 74 atoms): 37 to 39 s each on one H100.", "r²SCAN+rVV10 single points of a cluster lifted off its slab, with the search for lower states, in the DFT code (2 atoms): 22 s on one H100.", "r²SCAN+rVV10 relaxation of a clean slab (72 atoms): 692 s on 16 vCPUs (AMD EPYC).", "test of whether clusters break a slab's bonds, on the learned potential PET-MAD-S v1.6.0 (76 atoms): 180 s on 4 vCPUs (AMD EPYC).", "test of whether clusters break a slab's bonds, on the learned potential PET-OMat-S v1.0.0 (76 atoms): 206 s on 4 vCPUs (AMD EPYC).", "drawing of a cluster's random starts, 5 runs (73 to 75 atoms): 2 to 4 s each on 4 vCPUs (AMD EPYC, Intel Xeon).", "r²SCAN+rVV10 points that relax a cluster (first steps chosen on PET-OMat-S v1.0.0, corrected to them), in the DFT code (73 atoms): 57 s on one H100.", "RPBE relaxation of a clean slab, 2 runs (72 atoms): 84 to 401 s each on 16 vCPUs (AMD EPYC).", "PBEsol relaxation of a clean slab, 2 runs (72 atoms): 57 to 295 s each on 16 vCPUs (AMD EPYC).", "r²SCAN+rVV10 points that relax a cluster, with the search for lower states, in the DFT code (73 atoms): 49 s on one H100.", "RPBE points that relax a cluster, with the search for lower states, in the DFT code (73 atoms): 28 s on one H100.", "PBEsol points that relax a cluster, with the search for lower states, in the DFT code (73 atoms): 31 s on one H100.", "r²SCAN+rVV10 single point of a clean slab, with the search for lower states, in the DFT code (72 atoms): 1,004 s on 16 vCPUs (Intel Xeon).", "r²SCAN+rVV10 states of a free atom in the DFT code (1 atoms): 43 s on 8 vCPUs (AMD EPYC).", "r²SCAN+rVV10 relaxation of a bulk metal in the DFT code (2 atoms): 18 s on 8 vCPUs (AMD EPYC).", "RPBE single point of a clean slab, with the search for lower states, in the DFT code (72 atoms): 368 s on 16 vCPUs (AMD EPYC).", "RPBE states of a free atom in the DFT code (1 atoms): 13 s on 8 vCPUs (AMD EPYC).", "RPBE relaxation of a bulk metal in the DFT code (2 atoms): 11 s on 8 vCPUs (AMD EPYC).", "PBEsol single point of a clean slab, with the search for lower states, in the DFT code (72 atoms): 280 s on 16 vCPUs (AMD EPYC).", "PBEsol states of a free atom in the DFT code (1 atoms): 14 s on 8 vCPUs (AMD EPYC).", "PBEsol relaxation of a bulk metal in the DFT code (2 atoms): 11 s on 8 vCPUs (AMD EPYC)."]}